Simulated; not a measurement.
{"formula": "Fr2C2O4·H2O", "space_group": "C2/c", "property": "Bader charges", "method": {"name": "r²SCAN, with Bader's analysis of the density", "program": "our DFT code", "known_error": "In our tests on over 100 crystals, our DFT code's and VASP's mean charges of an element differed by 0.01 e in the median, and by about 0.3 e at most, in perchlorates, where our DFT code's match a calculation with all the electrons."}, "notes": ["A Bader charge is not an oxidation state: in a salt it's usually smaller, and in an alloy it also counts how the atoms share the space.", "Our own script averages the atoms' charges, and gives any maximum of the density on a bond between two like atoms of a non-metal or metalloid to those atoms.", "The values leave out spin–orbit coupling.", "The remaining notes are on the crystal's structure and ground state.", "Nearly all the compounds of Fr from which the hull is built are copies of like elements' compounds, so a missing competing phase is likelier than usual.", "The gap in r²SCAN is typically 20 to 30% too narrow, by our tests."], "values": {"mean_charges_e": {"Fr": 0.92, "H": 0.62, "C": 1.71, "O": -1.3}, "mean_basin_volumes_Å3": {"Fr": 40.3, "H": 2.0, "C": 5.6, "O": 18.5}}, "structure": {"cell": {"a": 9.823, "b": 7.039, "c": 11.46, "beta": 104.37}, "sites": [["Fr", "8f", 0.1343, 0.1867, 0.1291], ["H", "8f", 0.0419, 0.3744, 0.6991], ["C", "8f", 0.2346, 0.311, 0.5534], ["O", "4e", 0, 0.5442, 0.25], ["O", "8f", 0.1306, 0.2614, 0.5921], ["O", "8f", 0.1839, 0.0535, 0.4078]], "relaxed_in": "r²SCAN", "starting_structure": "a guess, made by putting other elements into another crystal's structure, with its cell estimated from like compounds, by learned potentials and a fit to DFT's volumes"}, "ground_state": {"method": "r²SCAN", "program": "our DFT code", "energy_above_hull_meV_per_atom": 45, "magnetic_order": "none"}, "run_times": {"this_property": ["Our DFT code, r²SCAN single point with Bader charges (22 atoms, 108 k-points): 22 s on 16 vCPUs (Intel Xeon)."]}}